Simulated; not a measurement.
{"series": "Covers on the 0.66 nm (111) film of Rh (fcc)", "what_changes": "the element on its upper face, at 8.0 atoms per nm²", "about": "These values are gathered from the members' own records, and the series may have further members that aren't given here. A pair of members is compared in the methods that have both. The methods disagree on it if two put it in opposite orders, each by more than any stated margin, and it's otherwise too close to tell if one is within that margin. Signs are counted likewise. A percentage is null where the mean size is within the margin. Agreement between methods doesn't show that they're right.", "quantities": [{"quantity": "the change in the ballistic conductance along [10-1], in % of the bare film's", "methods_and_checks": ["Plane-wave DFT in VASP, for perfect, free-standing cuts through the crystal, relaxed in r²SCAN, and scaled to each other method's lattice. The cover has one atom in every 2 repeats of the bare film, or 8.0 per nm². It's perfectly ordered, so it changes the bands but scatters nothing. Its atoms lie 2.7 Å apart, in rows that are 4.7 Å apart and run at 60° to [10-1] and 30° to [1-21]. Sizes are nominal. The ballistic conductance counts the open channels at 300 K, and isn't a resistivity. It hasn't been checked against measurements."], "members": [{"member": "Cl", "note": "Cl atoms this close in their rows probably repel one another, so they bind more weakly than in a sparser cover, and their overlap may be much of the change in conductance.", "r²SCAN": -25.0, "PBEsol": -24.0, "RPBE": -24.0}, {"member": "F", "r²SCAN": -24.0, "PBEsol": -24.0, "RPBE": -24.0}, {"member": "H", "note": "It has moments in r²SCAN, unlike the bulk in these runs. r²SCAN tends to overestimate a metal's moments, so they may be too large or spurious. The methods differ by over half on the largest moment, which is part of their spread.", "r²SCAN": -23.0, "PBEsol": -15.0, "RPBE": -16.0}, {"member": "N", "note": "It has moments in r²SCAN, unlike the bulk in these runs. r²SCAN tends to overestimate a metal's moments, so they may be too large or spurious. The methods differ by over half on the largest moment, which is part of their spread. In r²SCAN the cover is unstable to its molecules at this coverage.", "r²SCAN": -38.0, "PBEsol": -34.0, "RPBE": -35.0}, {"member": "O", "note": "It has moments in r²SCAN, unlike the bulk in these runs. r²SCAN tends to overestimate a metal's moments, so they may be too large or spurious. The methods differ by over half on the largest moment, which is part of their spread.", "r²SCAN": -36.0, "PBEsol": -29.0, "RPBE": -31.0}], "agreement": {"margin": 3.0, "all methods": {"on_each_member's_sign": {"agree": 5, "disagree": 0}, "on_each_pair's_order": {"agree": 6, "disagree": 0, "too_close_to_tell": 4}}, "PBEsol against r²SCAN": {"on_each_member's_sign": {"agree": 5, "disagree": 0}, "on_each_pair's_order": {"agree": 6, "disagree": 0, "too_close_to_tell": 4}, "mean_difference": 4.0, "mean_absolute_difference_as_percent_of_the_mean_size": 13.7, "mean_absolute_difference_in_changes_between_members_as_percent_of_their_mean_size": 52.4}, "RPBE against r²SCAN": {"on_each_member's_sign": {"agree": 5, "disagree": 0}, "on_each_pair's_order": {"agree": 6, "disagree": 0, "too_close_to_tell": 4}, "mean_difference": 3.2, "mean_absolute_difference_as_percent_of_the_mean_size": 11.0, "mean_absolute_difference_in_changes_between_members_as_percent_of_their_mean_size": 42.9}}}, {"quantity": "the change in the ballistic conductance along [1-21], in % of the bare film's", "methods_and_checks": ["Plane-wave DFT in VASP, for perfect, free-standing cuts through the crystal, relaxed in r²SCAN, and scaled to each other method's lattice. The cover has one atom in every 2 repeats of the bare film, or 8.0 per nm². It's perfectly ordered, so it changes the bands but scatters nothing. Its atoms lie 2.7 Å apart, in rows that are 4.7 Å apart and run at 60° to [10-1] and 30° to [1-21]. Sizes are nominal. The ballistic conductance counts the open channels at 300 K, and isn't a resistivity. It hasn't been checked against measurements."], "members": [{"member": "Cl", "note": "Cl atoms this close in their rows probably repel one another, so they bind more weakly than in a sparser cover, and their overlap may be much of the change in conductance.", "r²SCAN": -20.0, "PBEsol": -19.0, "RPBE": -19.0}, {"member": "F", "r²SCAN": -19.0, "PBEsol": -19.0, "RPBE": -19.0}, {"member": "H", "note": "It has moments in r²SCAN, unlike the bulk in these runs. r²SCAN tends to overestimate a metal's moments, so they may be too large or spurious. The methods differ by over half on the largest moment, which is part of their spread.", "r²SCAN": -17.0, "PBEsol": -12.0, "RPBE": -12.0}, {"member": "N", "note": "It has moments in r²SCAN, unlike the bulk in these runs. r²SCAN tends to overestimate a metal's moments, so they may be too large or spurious. The methods differ by over half on the largest moment, which is part of their spread. In r²SCAN the cover is unstable to its molecules at this coverage.", "r²SCAN": -33.0, "PBEsol": -30.0, "RPBE": -31.0}, {"member": "O", "note": "It has moments in r²SCAN, unlike the bulk in these runs. r²SCAN tends to overestimate a metal's moments, so they may be too large or spurious. The methods differ by over half on the largest moment, which is part of their spread.", "r²SCAN": -29.0, "PBEsol": -26.0, "RPBE": -26.0}], "agreement": {"margin": 3.0, "all methods": {"on_each_member's_sign": {"agree": 5, "disagree": 0}, "on_each_pair's_order": {"agree": 7, "disagree": 0, "too_close_to_tell": 3}}, "PBEsol against r²SCAN": {"on_each_member's_sign": {"agree": 5, "disagree": 0}, "on_each_pair's_order": {"agree": 7, "disagree": 0, "too_close_to_tell": 3}, "mean_difference": 2.4, "mean_absolute_difference_as_percent_of_the_mean_size": 10.2, "mean_absolute_difference_in_changes_between_members_as_percent_of_their_mean_size": 28.6}, "RPBE against r²SCAN": {"on_each_member's_sign": {"agree": 5, "disagree": 0}, "on_each_pair's_order": {"agree": 7, "disagree": 0, "too_close_to_tell": 3}, "mean_difference": 2.2, "mean_absolute_difference_as_percent_of_the_mean_size": 9.3, "mean_absolute_difference_in_changes_between_members_as_percent_of_their_mean_size": 28.6}}}]}